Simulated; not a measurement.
{"formula": "CaPtAl3", "space_group": "Pnma", "property": "Bader charges", "method": {"name": "r²SCAN, with Bader's analysis of the density", "program": "our DFT code", "known_error": "In our tests on over 100 crystals, our DFT code's and VASP's mean charges of an element differed by 0.01 e in the median, and by about 0.3 e at most, in perchlorates, where our DFT code's match a calculation with all the electrons."}, "notes": ["Sites are numbered by element in the order of the structure's list, and are given only where an element's atoms differ by 0.05 e or more.", "A Bader charge is not an oxidation state: in a salt it's usually smaller, and in an alloy it also counts how the atoms share the space.", "Our own script averages the atoms' charges, and gives any maximum of the density on a bond between two like atoms of a non-metal or metalloid to those atoms.", "Electrons between the atoms, as in an electride, count as an atom's unless the density has a maximum there.", "The values leave out spin–orbit coupling."], "values": {"mean_charges_e": {"Ca": 1.33, "Pt": -4.38, "Al": 1.02}, "charges_of_unlike_sites_e": {"Al1": 1.4, "Al2": 0.47, "Al3": 1.18}, "mean_basin_volumes_Å3": {"Ca": 14.6, "Pt": 39.0, "Al": 14.4}}, "structure": {"cell": {"a": 8.337, "b": 4.174, "c": 11.108}, "sites": [["Ca", "4c", 0.1847, 0.25, 0.0076], ["Pt", "4c", 0.1158, 0.25, 0.3602], ["Al", "4c", 0.0553, 0.25, 0.5857], ["Al", "4c", 0.3482, 0.25, 0.7218], ["Al", "4c", 0.3918, 0.25, 0.2812]], "relaxed_in": "r²SCAN", "starting_structure": "a guess, made by putting other elements into a known structure and scaling its cell"}, "ground_state": {"method": "r²SCAN", "program": "our DFT code", "energy_above_hull_meV_per_atom": 68, "magnetic_order": "none"}, "run_times": {"this_property": ["Our DFT code, r²SCAN single point with Bader charges (20 atoms, 240 k-points): 23 s on 16 vCPUs (Intel Xeon)."]}}